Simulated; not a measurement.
{"material": "amorphous Si₄₄Ta₃₂Y₂₄ oxide", "family": "silicate, aluminate and oxynitride glasses", "design": {"Al": 0, "Mg": 0, "Sr": 0, "La": 0, "Y": 24, "Sc": 0, "Ta": 32, "Ti": 0, "nitrogen": 0}, "nominal_atomic_percent": {"Si": 14.47, "Ta": 10.53, "Y": 7.89, "O": 67.11}, "method": "One small cell of this glass, which a learned potential quenched from the melt. r²SCAN in the DFT code relaxed the atoms without spin, in a cell whose volume the potential had set, and HSE06 was run on the result. A gap lies between a cell's highest filled and lowest empty levels at Γ, so tail and defect states count. The formation energy is from the elements' crystals and O₂ and N₂ molecules, with no correction. The quench is many orders of magnitude faster than any real melt's, and the glass has no hydrogen or pores, so a deposited film may be denser or lighter. This composition may crystallise or unmix when it is really melted.", "check_against_measurements": "None of these values has been checked against measurements.", "atoms_in_the_cell": {"O": 55, "Si": 11, "Ta": 9, "Y": 7}, "shows_crystalline_order": false, "formation_energy_ev_per_atom": -3.141, "r2scan_gap_ev": 4.024, "hse06_gap_ev": 5.14, "relaxation": {"converged": true, "steps": 21, "energy_change_ev": -0.35, "largest_force_left_ev_per_angstrom": 0.049}, "structure_from_the_learned_potential": {"cubic_cell_side_angstrom": 10.551, "positions_angstrom": {"O": [[2.455, 8.031, 6.07], [10.252, 1.755, 6.563], [4.068, 5.895, 6.666], [1.46, 2.92, 3.014], [7.289, 0.638, 7.339], [1.687, 2.019, 8.086], [4.359, 2.142, 4.134], [0.711, 1.315, 1.164], [10.253, 7.282, 2.295], [3.015, 8.801, 0.623], [8.316, 6.611, 4.224], [6.895, 5.085, 6.588], [2.417, 7.332, 2.697], [2.527, 6.912, 9.089], [5.29, 0.15, 2.311], [3.479, 4.574, 4.012], [8.828, 3.896, 4.314], [9.354, 6.993, 6.596], [0.995, 5.395, 3.61], [1.534, 3.615, 5.493], [4.907, 8.047, 2.222], [5.817, 2.693, 1.484], [7.41, 8.216, 8.013], [4.893, 7.802, 4.999], [8.58, 4.853, 0.838], [1.873, 0.099, 6.216], [4.7, 0.645, 7.955], [3.904, 4.383, 9.016], [3.3, 9.895, 4.34], [9.702, 4.41, 6.777], [0.971, 5.879, 0.881], [4.982, 0.791, 10.412], [8.907, 2.172, 2.071], [6.988, 9.109, 3.31], [10.048, 0.947, 9.386], [6.099, 4.301, 4.042], [4.706, 8.253, 7.574], [7.574, 0.715, 10.268], [5.677, 8.676, 9.839], [2.004, 3.583, 0.42], [9.074, 9.953, 1.615], [8.021, 9.182, 5.726], [5.74, 10.486, 5.328], [8.156, 0.956, 4.723], [7.934, 7.578, 0.974], [1.604, 9.622, 8.621], [5.904, 6.181, 8.759], [9.862, 7.065, 9.47], [4.686, 3.395, 6.221], [0.535, 9.248, 4.443], [9.886, 9.326, 7.498], [3.698, 6.121, 0.775], [6.212, 3.089, 8.544], [1.206, 4.807, 8.437], [3.261, 1.618, 1.579]], "Si": [[1.874, 2.385, 1.463], [4.752, 3.636, 4.542], [4.021, 7.44, 6.285], [1.104, 6.476, 2.395], [8.638, 8.389, 7.009], [4.847, 1.439, 1.402], [5.977, 7.759, 8.566], [1.954, 9.396, 5.146], [1.944, 4.151, 4.001], [3.527, 7.578, 1.497], [7.297, 0.134, 5.778]], "Ta": [[0.492, 0.416, 7.87], [6.266, 1.282, 8.869], [0.711, 3.446, 7.198], [9.408, 0.959, 0.712], [5.283, 4.68, 7.668], [8.429, 5.331, 5.551], [9.376, 6.497, 0.611], [5.179, 9.268, 3.75], [2.55, 5.245, 9.998]], "Y": [[3.649, 9.618, 9.372], [7.413, 3.818, 2.389], [0.788, 7.431, 8.005], [3.898, 1.144, 5.959], [6.808, 9.382, 1.052], [9.08, 8.612, 3.634], [9.855, 2.057, 4.252]]}}, "structure_relaxed_by_dft": {"cubic_cell_side_angstrom": 10.551, "positions_angstrom": {"O": [[2.445, 8.03, 6.06], [10.17, 1.956, 6.718], [4.133, 5.933, 6.675], [1.542, 2.772, 3.154], [7.317, 0.765, 7.275], [1.918, 1.833, 7.817], [4.25, 2.153, 4.189], [0.71, 1.342, 1.222], [10.195, 7.114, 2.351], [2.925, 8.765, 0.515], [8.209, 6.562, 4.262], [7.018, 5.036, 6.656], [2.357, 7.27, 2.622], [2.267, 6.609, 8.918], [5.377, 0.179, 2.351], [3.543, 4.604, 3.996], [8.844, 3.916, 4.364], [9.267, 7.126, 6.588], [1.031, 5.252, 3.573], [1.753, 3.516, 5.553], [4.796, 8.104, 2.216], [5.747, 2.746, 1.555], [7.342, 8.356, 8.029], [4.91, 7.86, 5.044], [8.523, 4.897, 0.783], [1.625, 0.069, 6.004], [4.744, 0.741, 7.959], [3.913, 4.344, 8.963], [3.247, 9.834, 4.275], [10.129, 4.752, 6.576], [0.918, 5.828, 0.822], [5.107, 0.807, 10.444], [8.896, 2.226, 2.061], [6.952, 9.052, 3.297], [10.228, 0.963, 9.416], [6.136, 4.233, 4.07], [4.619, 8.315, 7.627], [7.685, 0.797, 10.245], [5.616, 8.715, 9.883], [2.221, 3.582, 0.692], [9.112, 10.017, 1.645], [7.977, 9.264, 5.696], [5.689, 10.548, 5.303], [8.139, 1.017, 4.679], [7.999, 7.653, 1.017], [1.667, 9.594, 8.502], [5.891, 6.243, 8.72], [9.819, 7.011, 9.417], [4.731, 3.45, 6.244], [0.513, 8.942, 4.371], [9.811, 9.439, 7.516], [3.657, 6.161, 0.668], [6.279, 3.136, 8.612], [1.071, 4.24, 8.844], [3.268, 1.406, 1.572]], "Si": [[1.947, 2.306, 1.591], [4.769, 3.628, 4.561], [4.004, 7.485, 6.317], [1.074, 6.349, 2.368], [8.567, 8.517, 7.007], [4.879, 1.431, 1.435], [5.917, 7.832, 8.581], [1.897, 9.314, 5.048], [2.041, 4.079, 4.045], [3.456, 7.589, 1.439], [7.249, 0.215, 5.729]], "Ta": [[0.556, 0.434, 7.861], [6.316, 1.335, 8.831], [0.774, 3.431, 7.215], [9.42, 1.006, 0.726], [5.298, 4.699, 7.683], [8.507, 5.366, 5.601], [9.371, 6.494, 0.576], [5.16, 9.263, 3.751], [2.526, 5.13, 10.023]], "Y": [[3.659, 9.815, 9.442], [7.376, 3.859, 2.381], [0.686, 7.546, 7.924], [3.707, 1.188, 5.988], [6.828, 9.452, 1.034], [9.04, 8.489, 3.597], [9.851, 2.102, 4.265]]}}, "run_times": ["a learned potential's quench at 7 K/ps in LAMMPS, 4 melts to a run, 4 runs (401 to 402 atoms): 2,832 to 3,057 s each on 4 vCPUs (Intel Xeon).", "a learned potential's quench of 6 small cells in LAMMPS (79 atoms): 231 s on 4 vCPUs (AMD EPYC).", "r²SCAN relaxation, 6 runs (79 to 82 atoms): 36 to 106 s each on 16 vCPUs (AMD EPYC, Intel Xeon).", "r²SCAN single point, 6 runs (79 to 82 atoms): 6 to 12 s each on 16 vCPUs (AMD EPYC, Intel Xeon).", "HSE06 single point, 6 runs (79 to 82 atoms): 13 to 53 s each on 16 vCPUs (AMD EPYC, Intel Xeon)."]}